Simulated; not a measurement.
{"formula": "La2Mn3Ge5", "space_group": "Ibam", "property": "orbital make-up of the electronic states", "method": {"name": "r²SCAN, with Löwdin's projections of the states", "program": "our DFT code", "known_error": "In our tests on 61 crystals, our DFT code and VASP agreed within 0.05 eV on a centre and 1 point on a share nine times in ten, but another choice of orbitals often changes a share by 10 to 60% of itself, and typically moves a centre by 0.1 eV, or by 0.3 for an early metal's d and 0.7 for a metal's p."}, "notes": ["Our DFT code projects the states on free atoms' orbitals, made orthogonal by Löwdin's method, and our own script averages over energy, so counts and shares are approximate.", "A shell's centre is the mean energy of the middle 80% of its filled states, over all its element's atoms, and its marks are the means around their 10% and 90% points. Its count includes its share of the bonds, so a formally empty shell has one too.", "Energies are from the Fermi level, and states are counted down to −12 eV, or −17 for La 5d, Ge 4s and Ge 4p. A shell may have gaps between its marks, so its centre is a mean and needn't be a level. Weight in a distant band can pull a mark far out, and the centre too.", "Densities of states are of both spins, and are converged to about 5%, except beside narrow peaks and in dips. Those at the Fermi level are averaged over about 0.1 eV, so beside a steep edge they take in its tail.", "The rest of the states lies in shells that aren't named, such as most elements' outer s, or in no orbital, as between the atoms. Most metals' empty p shells aren't projected on, so their neighbours' counts and shares take in part of that weight.", "The d shell of La is wide enough to take in part of the neighbours' states, so its weight in the filled states and at the Fermi level can be too high.", "The f shell of La is empty in the free atom, so its count is mixed in from other states, and its weight in the filled states and at the Fermi level depends much on the projection.", "The remaining notes are on the crystal's structure and ground state.", "r²SCAN can give a metal moments that are too large, or that the real one lacks, and can choose the wrong order."], "caution": "The crystal's structure or ground state is in some doubt; see the notes after the results.", "values": {"filled_shells": {"La 5d": {"electrons_per_atom": 2.3, "centre_eV": -2.79, "lower_mark_eV": -8.3, "upper_mark_eV": -0.4}, "La 4f": {"electrons_per_atom": 0.2, "centre_eV": -1.73, "lower_mark_eV": -5.3, "upper_mark_eV": -0.2}, "Mn 3d": {"electrons_per_atom": 5.6, "centre_eV": -2.95, "lower_mark_eV": -4.3, "upper_mark_eV": -1.0}, "Ge 4s": {"electrons_per_atom": 1.4, "centre_eV": -8.78, "lower_mark_eV": -11.0, "upper_mark_eV": -4.6}, "Ge 4p": {"electrons_per_atom": 2.9, "centre_eV": -3.09, "lower_mark_eV": -6.5, "upper_mark_eV": -0.9}}, "states_at_the_fermi_level_per_eV_per_atom": 0.45, "mean_states_per_eV_per_atom_in_ranges_from_the_fermi_level": {"−1.5 to 0 eV": 0.49, "−0.3 to 0 eV": 0.55, "0 to 0.3 eV": 0.51, "0 to 1.5 eV": 0.67}, "shares_at_the_fermi_level_percent": {"Mn 3d": 39, "Ge 4p": 24, "La 5d": 23, "La 4f": 4, "Ge 4s": 3, "the rest": 7}, "states_at_the_fermi_level_per_eV_per_atom_of_its_element": {"La 5d": 0.51, "La 4f": 0.087, "Mn 3d": 0.59, "Ge 4s": 0.031, "Ge 4p": 0.21}}, "structure": {"cell": {"a": 10.2, "b": 12.62, "c": 6.098}, "sites": [["La", "8j", 0.2368, 0.3694, 0], ["Mn", "4a", 0, 0, 0.25], ["Mn", "8j", 0.0907, 0.6392, 0], ["Ge", "4b", 0.5, 0, 0.25], ["Ge", "8g", 0, 0.2181, 0.25], ["Ge", "8j", 0.1674, 0.1013, 0]], "relaxed_in": "r²SCAN", "starting_structure": "a guess, made by putting other elements into a known structure and scaling its cell"}, "ground_state": {"method": "r²SCAN", "program": "our DFT code", "energy_above_hull_meV_per_atom": 84, "magnetic_order": "antiferromagnetic", "kind_of_order_is_decided_in_this_method": false}, "notes_on_the_results": {"notes": ["Within 1.5 eV of the Fermi level the density of states, per eV and atom and averaged over about 0.1 eV, is highest (0.87) at the upper end of that range. Within 1.5 eV of the Fermi level it is lowest (0.42) at −0.90 eV.", "The remaining notes are on the crystal's structure and ground state.", "The magnetic order is undecided, since the lowest states are too close to rank with confidence.", "A non-collinear magnetic order, of which none was calculated, is likely to be lower.", "In its magnetic order, a distortion strains the crystal by up to 0.9% and shifts atoms by up to 0.09 Å, which is averaged out in the structure that is given."]}, "run_times": {"this_property": ["Our DFT code, r²SCAN single point with density of states (40 atoms, 100 k-points, 486-point k-mesh for the density of states, spin-polarised): 35 min on 16 vCPUs (Intel Xeon)."]}}